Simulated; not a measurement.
{"formula": "Rb4Be3O5", "space_group": "C2/c", "property": "effective masses", "method": {"name": "r²SCAN without spin–orbit coupling or phonons, as the bare bands' conductivity masses, averaged over each edge's carriers at 300 K", "program": "The DFT code and BoltzTraP2 26.3.1", "known_error": "We have no test on bands as narrow as its holes', whose masses depend strongly on the functional, and whose real carriers often hop as small polarons, while in our tests the electrons' masses of 12 semiconductors were 8% off HSE06's."}, "notes": ["A carrier's mass is the harmonic mean over directions.", "The distance to the next band is the least at one k-point, among the states within 0.1 eV of the edge.", "Coordinates of k are in the reciprocal axes of the conventional cell.", "The remaining notes are on the crystal's structure and ground state.", "The gap in r²SCAN is typically 20 to 30% too narrow, by our tests."], "values": {"electron_mass_mₑ": 0.46, "electron_masses_by_direction_mₑ": {"at 8° from a": 0.43, "at 8° from the normal to the ab plane": 0.47, "along b": 0.48}, "electron_density_of_states_mass_mₑ": 0.45, "effective_density_of_conduction_states_at_300_K_per_cm3": 7.6e+18, "conduction_bottom_at": "Γ", "distance_to_the_next_conduction_band_eV": 1.3, "hole_mass_mₑ": 14, "hole_masses_by_direction_mₑ": {"along b": 12, "at 8° from the normal to the ab plane": 13, "at 8° from a": 17}, "hole_density_of_states_mass_mₑ": 16, "effective_density_of_valence_states_at_300_K_per_cm3": 1.6e+21, "valence_top_at": "near k = (0.29, 0, 0.29)", "distance_to_the_next_valence_band_eV": 0.0}, "structure": {"cell": {"a": 10.828, "b": 7.266, "c": 11.297, "beta": 117.98}, "sites": [["Rb", "8f", 0.1646, 0.101, 0.0926], ["Rb", "8f", 0.1677, 0.4124, 0.574], ["Be", "4e", 0, 0.2323, 0.25], ["Be", "4e", 0, 0.5217, 0.25], ["Be", "4e", 0, 0.8117, 0.25], ["O", "4e", 0, 0.0225, 0.25], ["O", "8f", 0.0541, 0.3218, 0.8722], ["O", "8f", 0.117, 0.3626, 0.2571]], "relaxed_in": "r²SCAN", "starting_structure": "a guess, made by putting other elements into another crystal's structure, and relaxing or resizing it with learned potentials"}, "ground_state": {"method": "r²SCAN", "program": "dft", "energy_above_hull_meV_per_atom": 0, "magnetic_order": "none"}, "run_times": {"this_property": ["r²SCAN single point with band energies, 5 runs (24 atoms, 30 k-points): from 7 s (bands at 44 k-points) to 26 s (bands at 320 k-points) on 16 vCPUs (AMD EPYC), summing to 81 s.", "r²SCAN single point with band energies (24 atoms, 30 k-points, bands at 1 k-point): 20 s on 4 vCPUs (Intel Xeon).", "BoltzTraP2, band interpolation and Boltzmann transport (24 atoms, 11 bands, 393 irreducible k-points): 6 s on 4 vCPUs (AMD EPYC).", "Together these used 23 vCPU-minutes."]}}